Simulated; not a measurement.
{"formula": "Gd6IrCl10", "space_group": "P-1", "property": "magnetic ground state among collinear orders", "method": {"name": "r²SCAN+rVV10", "program": "dft", "known_error": "On compounds whose moments are Gd's in our tests, it told rightly whether a magnet has a net moment or is an antiferromagnet in 74 of 88, and gave a net moment to 14 of the 68 antiferromagnets. Its competing phases and elements may have used any of our builds. Put on one zero, their energies agreed within 0.13 meV per atom in nine of ten, but about one magnetic run in fifty ended in another state."}, "notes": ["The moments are spins alone, and a site's is that within a sphere whose radius is about 0.4 of its atom's shortest bond.", "A label such as Gd1 counts that element's sites, in the structure's order.", "The values with spin–orbit coupling rest on a further run, with no atom moved and the spins started along c. All the others leave it out."], "caution": "Some of these results are doubtful; see the notes after them.", "values": {"magnetic_order": "antiferromagnetic", "kind_of_order_is_decided_in_this_method": true, "net_moment_μB_per_formula_unit": 0.0, "site_moments_μB": {"Gd1": [7.03, -7.03], "Gd2": [7.04, -7.04], "Gd3": [7.0, -7.0], "Ir": [0.08, -0.08]}, "with_spin_orbit": {"sizes_of_spin_moments_μB": {"Gd": 7.0}}, "without_it_on_the_same_k_points": {"sizes_of_spin_moments_μB": {"Gd": 7.02}}, "list_of_orders": [{"order": "the ground state's order (spins opposed in all of the Gd1–Gd3 pairs at 3.70 Å, all of the Gd2–Gd2 pairs at 4.23 Å, all of the Gd1–Gd1 pairs at 4.30 Å, all of the Gd1–Gd3 pairs at 4.33 Å, none of the Gd2–Gd3 pairs at 5.60 Å, all of the Gd1–Gd2 pairs at 5.62 Å and none at 5.75 Å)", "energy_meV_per_magnetic_atom": -9.1}, {"order": "spins opposed in all of the Gd1–Gd3 pairs at 3.70 Å, none of the Gd2–Gd2 pairs at 4.23 Å, all of the Gd1–Gd1 pairs at 4.30 Å, all of the Gd1–Gd3 pairs at 4.33 Å, all of the Gd2–Gd3 pairs at 5.60 Å, all of the Gd1–Gd2 pairs at 5.62 Å and none at 5.75 Å", "energy_meV_per_magnetic_atom": -8.5}, {"order": "spins opposed in all of the Gd1–Gd3 pairs at 3.70 Å, all of the Gd2–Gd2 pairs at 4.23 Å, all of the Gd1–Gd1 pairs at 4.30 Å, none of the Gd1–Gd3 pairs at 4.33 Å, none of the Gd2–Gd3 pairs at 5.60 Å, all of the Gd1–Gd2 pairs at 5.62 Å and all at 5.75 Å", "energy_meV_per_magnetic_atom": -8.3}, {"order": "spins opposed in all of the Gd1–Gd3 pairs at 3.70 Å, none of the Gd2–Gd2 pairs at 4.23 Å, all of the Gd1–Gd1 pairs at 4.30 Å, none of the Gd1–Gd3 pairs at 4.33 Å, all of the Gd2–Gd3 pairs at 5.60 Å, all of the Gd1–Gd2 pairs at 5.62 Å and all at 5.75 Å", "energy_meV_per_magnetic_atom": -7.7}, {"order": "parallel spins", "energy_meV_per_magnetic_atom": 0}]}, "structure": {"cell": {"a": 7.129, "b": 8.873, "c": 8.8, "alpha": 110.61, "beta": 108.24, "gamma": 96.95}, "sites": [["Gd", "2i", 0.018, 0.8925, 0.6861], ["Gd", "2i", 0.1398, 0.7463, 0.0539], ["Gd", "2i", 0.3911, 0.2057, 0.1618], ["Ir", "1a", 0, 0, 0], ["Cl", "2i", 0.0984, 0.836, 0.3745], ["Cl", "2i", 0.1868, 0.6339, 0.7316], ["Cl", "2i", 0.2565, 0.4568, 0.0771], ["Cl", "2i", 0.3789, 0.2895, 0.4809], ["Cl", "2i", 0.4412, 0.0765, 0.8267]], "relaxed_in": "r²SCAN+rVV10", "starting_structure": "a guess, made by putting other elements into another crystal's structure, and relaxing or resizing it with learned potentials"}, "ground_state": {"method": "r²SCAN+rVV10", "program": "dft", "energy_above_hull_meV_per_atom": 20}, "notes_on_the_results": {"notes": ["By their coarse meshes of k-points, the list's energies can be several meV off.", "Spins are opposed in all of the Gd1–Gd3 pairs at 3.70 Å and in none of the Gd1–Gd2 pairs at 3.75 Å. The pairs that Cl bridges at over 140° are Gd–Cl–Gd at 5.60 Å (170°) and 5.76 Å (177°), all parallel; and Gd–Cl–Gd at 5.62 Å (173°), all opposed.", "This is the lowest state found from 42 collinear starts. The list's distances and energies, per Gd, are from rougher runs with fewer k-points, on the structure relaxed from parallel spins. With the two compared states relaxed and with the full k-points, this state lies 10.4 meV per Gd below parallel spins. The list leaves out further states, from −8.0 up.", "The ground state's band edges weren't searched for again with spin–orbit coupling, so its gap with that may be too wide.", "In r²SCAN+rVV10, a gap as narrow as this crystal's is often half the real one, or less."]}}